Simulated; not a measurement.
{"formula": "CaAu3In2", "space_group": "P6/mmm", "property": "Bader charges", "method": {"name": "r²SCAN, with Bader's analysis of the density", "program": "our DFT code", "known_error": "In our tests on over 100 crystals, our DFT code's and VASP's mean charges of an element differed by 0.01 e in the median, and by about 0.3 e at most, in perchlorates, where our DFT code's match a calculation with all the electrons."}, "notes": ["A Bader charge is not an oxidation state: in a salt it's usually smaller, and in an alloy it also counts how the atoms share the space.", "Our own script averages the atoms' charges, and gives any maximum of the density on a bond between two like atoms of a non-metal or metalloid to those atoms.", "Electrons between the atoms, as in an electride, count as an atom's unless the density has a maximum there.", "The values leave out spin–orbit coupling."], "values": {"mean_charges_e": {"Ca": 1.46, "Au": -0.76, "In": 0.41}, "mean_basin_volumes_Å3": {"Ca": 16.1, "Au": 26.0, "In": 20.1}}, "structure": {"cell": {"a": 5.876, "c": 4.489}, "sites": [["Ca", "1a", 0, 0, 0], ["Au", "3g", 0.5, 0, 0.5], ["In", "2c", "1/3", "2/3", 0]], "relaxed_in": "r²SCAN", "starting_structure": "a guess, made by putting other elements into a known structure and scaling its cell"}, "ground_state": {"method": "r²SCAN", "program": "our DFT code", "energy_above_hull_meV_per_atom": 154, "magnetic_order": "none"}, "run_times": {"this_property": ["Our DFT code, r²SCAN single point with Bader charges (6 atoms, 891 k-points): 9 s on 4 vCPUs (AMD EPYC)."]}}